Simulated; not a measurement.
{"material": "Fm-3m LaH₂(110) on P-3m1 Ho₂O₂Se(0001)", "family": "metals on semiconductors and insulators", "design": {"substrate": "Ho2O2Se", "film": "LaH2", "fit": 1}, "method": "One abrupt interface between two stoichiometric slabs in vacuum, at 0 K, with the film strained to the substrate. Each crystal was relaxed beforehand in r²SCAN+rVV10 in VASP. The learned potential PET-MAD ranked its faces and endings, and with D3 chose the arrangement, and but for a ferromagnet set the film's thinning and inner displacements and each slab's far face, which DFT holds as they are. r²SCAN+rVV10 in our DFT code (PAW, 480 eV, dipole correction) relaxed up to 6 Å on each side of the interface, and the same atoms of each slab alone, for up to three pairs of endings. The values are those of the pair with the highest work of separation less what its two cuts cost in the potential. Band edges are those of the unstrained bulk crystals in HSE06, plus any spin–orbit shift from r²SCAN in VASP, lined up by the atoms' potentials in each slab's middle, and followed to the interface along any field there.", "check_against_measurements": {"summary": "The barriers were compared with published measurements on 249 pairs, whatever face was measured and with a pair's two barriers related by its measured gap, and were 0.45 eV off for electrons and 0.53 for holes (root mean square), with the largest misses on wide gaps. Their differences between two substrates under one metal beat predicting none, though for electrons only narrowly without the gaps of over 5 eV, but those between two metals on one substrate didn't: they were 0.44 eV off against 0.38, though 70% of those measured at 0.2 eV or more had the right sign. The works were compared with those of 62 pairs, mostly from liquid drops on ceramics or glass and then raised by 28% (the median by which the solid metals' calculated surface energies exceed their liquids' measured surface tensions), and were 0.76 J/m² too high on average, most of all on nitrides, SiC and diamond, and their differences were worse than predicting none (1.04 against 0.54 J/m²). The dipole is unchecked. Where two metals' barriers were calculated to differ by 0.65 eV or more, the measured difference was typically a third of that, so a ranking of metals is the calculation's, and may not hold in real contacts. The 25 electron barriers that were calculated at 0.6 eV or less, with 1.5 eV or more for holes, were 0.5 eV too low on average. About a fifth of the library was added after this comparison: most of its magnets, ordered alloys and semimetals, every crystal of over 24 atoms, and those with Pr, Nd or a noble gas. Eleven electron barriers with those metals, seven of them Cr's, were then 0.77 eV off, or 0.43 without Cr on BN, which was 2.2 eV too low. Three more were stopped unfinished.", "properties": {"electron barrier": {"bar": "missed, with an error in a change of substrate of 0.63 eV, against a bar of 0.40 and 1.31 for predicting no change", "least_change_taken_as_resolved": "0.65 eV"}, "hole barrier": {"bar": "missed, with an error in a change of substrate of 0.80 eV, against a bar of 0.40 and 1.71 for predicting no change", "least_change_taken_as_resolved": "0.8 eV"}}, "failed": {"a barrier's change between two metals on one substrate": "an error of 0.44 eV, against a bar of 0.40 and 0.38 for predicting no change", "work of separation": "an error in a change of 1.04 J/m², against a bar of 0.45 and 0.54 for predicting no change"}}, "known_limit": "Against measurements of liquid metals on crystals with a gap, this method's works of separation did worse than predicting no change. They are those of ideal, clean faces, and can be many times the measured ones, above all on diamond, SiC and nitrides. Where our DFT code holds a lanthanide's 4f shell in the core, it uses pslibrary's PAW files with an added f projector. That projector was set by agreement with VASP, so a repeat in VASP isn't wholly independent.", "warnings": ["The 4f electrons of Ho are held in the core, as for a trivalent atom.", "Nothing tests whether the two crystals would react, or whether this interface could be grown. Other faces, endings or oxygen contents can give very different values."], "caution": "Some of these results are doubtful; see the notes after them.", "substrate": {"formula": "Ho2O2Se", "space_group": "P-3m1", "lattice_lengths_A": [3.79, 3.79, 6.744], "face": "(0001)", "cells_in_the_ending": 1, "outer_planes_before_relaxing": "O, Ho at 0.6 Å, Se at 2.5 Å", "hse06_gap_eV": 2.96, "spin_orbit_coupling_included": true, "bare_ionisation_energy_eV": 4.87, "bare_electron_affinity_eV": 1.91}, "film": {"formula": "LaH2", "space_group": "Fm-3m", "lattice_lengths_A": [5.651, 5.651, 5.651], "face": "(110)", "cells_in_the_ending": 1, "outer_planes_before_relaxing": "LaH₂, LaH₂ at 2.0 Å", "bare_work_function_eV": 1.78}, "fit": "6 cells of LaH₂(110) on 11 of Ho₂O₂Se(0001), with [1-1-1] along [5-4-10], in 136.8 Å² and 273 atoms; the film is strained by +3.8% and −2.7% in the plane and −0.6% along its normal", "values": {"electron_barrier_eV": 0.6, "hole_barrier_eV": 2.36, "work_of_separation_J_per_m2": 0.84, "shortest_distance_across_A": 2.22, "interface_dipole_eV": -0.73}, "standard_errors": {}, "definitions": {"electron_barrier_eV": "The substrate's conduction edge less the Fermi level.", "hole_barrier_eV": "The Fermi level less the substrate's valence edge.", "work_of_separation_J_per_m2": "The energy to part the interface into two relaxed slabs, with the film still strained.", "shortest_distance_across_A": "The shortest distance between an atom of the substrate and one of the film.", "interface_dipole_eV": "How far joining raises the film's levels against the substrate's, from where a common vacuum level puts them."}, "search": ["the learned potential PET-MAD, with D3's dispersion, relaxed 32 placings, and has a work of separation of 1.00 J/m² for this one", "Ho₂O₂Se ends, before relaxing and in one cell of its face, in O, Ho at 0.6 Å, Se at 2.5 Å", "LaH₂ ends, before relaxing and in one cell of its face, in LaH₂, LaH₂ at 2.0 Å", "the potential has no spin, and was given Y in place of Ho"], "other_endings": [], "bonding": "shortest distance across 2.22 Å (H–Ho, the film's atom first); contacts within 1.17 times their covalent radii and 0.7 Å of both atoms' shortest: H–Ho 3.7 per nm² at 2.22–2.44 Å, La–O 5.8 per nm² at 2.43–3.03 Å, La–Ho 0.7 per nm² at 3.29 Å", "structure": {"cell_A": [[-1.895, 9.846, 0.0], [-13.264, -3.282, 0.0], [0.0, 0.0, 44.8]], "symbols": "O Ho Se Ho O O Ho Se Ho O O Ho Se Ho O O Ho Se Ho O O Ho Se Ho O O Ho Se Ho O O Ho Se Ho O O Ho Se Ho O O Ho Se Ho O O Ho Se Ho O O Ho Se Ho O O Ho Se Ho O O Ho Se Ho O O Ho Se Ho O O Ho Se Ho O O Ho Se Ho O O Ho Se Ho O O Ho Se Ho O O Ho Se Ho O O Ho Se Ho O O Ho Se Ho O O Ho Se Ho O O Ho Se Ho O O Ho Se Ho O O Ho Se Ho O O Ho Se Ho O O Ho Se Ho O O Ho Se Ho O O Ho Se Ho O O Ho Se Ho O O Ho Se Ho O O Ho Se Ho O O Ho Se Ho O La H H La H H La H H La H H La H H La H H La H H La H H La H H La H H La H H La H H La H H La H H La H H La H H La H H La H H La H H La H H La H H La H H La H H La H H La H H La H H La H H La H H La H H La H H La H H La H H La H H La H H La H H La H H", "substrate_atoms": 165, "positions_from_the_learned_potential_A": [[-11.37, 2.19, 6.92], [-9.48, 1.09, 7.5], [-11.37, 0.0, 9.5], [-11.37, 2.19, 11.5], [-9.47, 1.09, 12.08], [-11.37, 2.19, 13.77], [-9.47, 1.09, 14.33], [-11.37, 0.0, 16.3], [-11.37, 2.19, 18.26], [-9.47, 1.09, 18.82], [-11.37, 2.19, 20.52], [-9.48, 1.1, 21.04], [-11.41, -0.0, 23.04], [-11.31, 2.15, 25.05], [-9.45, 1.14, 25.48], [-13.26, 5.47, 6.92], [-11.37, 4.37, 7.5], [-13.26, 3.28, 9.5], [-13.27, 5.47, 11.5], [-11.37, 4.38, 12.08], [-13.26, 5.47, 13.77], [-11.37, 4.38, 14.33], [-13.26, 3.28, 16.3], [-13.26, 5.47, 18.26], [-11.37, 4.38, 18.82], [-13.26, 5.47, 20.52], [-11.37, 4.38, 21.03], [-13.2, 3.27, 23.13], [-13.25, 5.26, 25.28], [-11.16, 4.33, 25.8], [-7.58, 2.19, 6.92], [-5.69, 1.09, 7.5], [-7.58, 0.0, 9.5], [-7.58, 2.19, 11.5], [-5.68, 1.09, 12.08], [-7.58, 2.19, 13.77], [-5.68, 1.09, 14.33], [-7.58, 0.0, 16.3], [-7.58, 2.19, 18.26], [-5.68, 1.09, 18.82], [-7.58, 2.19, 20.52], [-5.68, 1.1, 21.06], [-7.55, 0.04, 23.02], [-7.67, 2.31, 24.85], [-5.87, 1.25, 25.77], [-9.47, 5.47, 6.92], [-7.58, 4.37, 7.5], [-9.47, 3.28, 9.5], [-9.48, 5.47, 11.5], [-7.58, 4.38, 12.08], [-9.47, 5.47, 13.77], [-7.58, 4.38, 14.33], [-9.47, 3.28, 16.3], [-9.47, 5.47, 18.26], [-7.58, 4.38, 18.82], [-9.47, 5.47, 20.52], [-7.57, 4.38, 21.06], [-9.54, 3.32, 23.01], [-9.55, 5.63, 24.79], [-7.84, 4.45, 25.77], [-9.47, -1.09, 6.92], [-9.48, 7.66, 7.5], [-11.37, 6.57, 9.5], [-9.48, -1.1, 11.5], [-9.47, 7.66, 12.08], [-9.47, -1.09, 13.77], [-9.47, 7.66, 14.33], [-11.37, 6.56, 16.3], [-9.47, -1.09, 18.26], [-9.47, 7.66, 18.82], [-9.47, -1.09, 20.52], [-9.47, 7.66, 21.05], [-11.47, 6.55, 23.03], [-9.46, -1.01, 24.84], [-9.6, 7.73, 25.52], [-3.79, 2.19, 6.92], [-1.9, 1.09, 7.5], [-3.79, 0.0, 9.5], [-3.79, 2.19, 11.5], [-1.89, 1.09, 12.08], [-3.79, 2.19, 13.77], [-1.89, 1.09, 14.33], [-3.79, 0.0, 16.3], [-3.79, 2.19, 18.26], [-1.89, 1.09, 18.82], [-3.79, 2.19, 20.52], [-1.9, 1.08, 21.06], [-3.81, 0.06, 23.19], [-3.74, 2.19, 25.33], [-1.82, 1.06, 25.63], [-5.68, 5.47, 6.92], [-3.79, 4.37, 7.5], [-5.69, 3.28, 9.5], [-5.69, 5.47, 11.5], [-3.79, 4.38, 12.08], [-5.68, 5.47, 13.77], [-3.79, 4.38, 14.33], [-5.68, 3.28, 16.3], [-5.68, 5.47, 18.26], [-3.79, 4.38, 18.82], [-5.68, 5.47, 20.52], [-3.8, 4.38, 21.06], [-5.62, 3.38, 23.22], [-5.71, 5.55, 25.38], [-3.72, 4.53, 25.83], [-5.68, -1.09, 6.92], [-5.69, 7.66, 7.5], [-7.58, 6.57, 9.5], [-5.69, -1.1, 11.5], [-5.68, 7.66, 12.08], [-5.68, -1.09, 13.77], [-5.68, 7.66, 14.33], [-7.58, 6.56, 16.3], [-5.68, -1.09, 18.26], [-5.68, 7.66, 18.82], [-5.68, -1.09, 20.52], [-5.69, 7.67, 21.06], [-7.49, 6.62, 23.15], [-5.81, -1.0, 25.12], [-5.73, 7.85, 25.81], [-13.26, -1.09, 6.92], [-11.37, -2.19, 7.5], [-0.0, 0.0, 9.5], [-13.27, -1.1, 11.5], [-11.37, -2.19, 12.08], [-13.26, -1.09, 13.77], [-11.37, -2.19, 14.33], [0.0, 0.0, 16.3], [-13.26, -1.09, 18.26], [-11.37, -2.19, 18.82], [-13.26, -1.09, 20.52], [-11.37, -2.19, 21.04], [-15.08, 6.44, 23.14], [-13.2, -1.29, 24.95], [-11.18, -2.32, 25.73], [-1.89, 5.47, 6.92], [-13.27, 1.09, 7.5], [-1.9, 3.28, 9.5], [-1.9, 5.47, 11.5], [-13.26, 1.09, 12.08], [-1.89, 5.47, 13.77], [-13.26, 1.09, 14.33], [-1.89, 3.28, 16.3], [-1.89, 5.47, 18.26], [-13.26, 1.09, 18.82], [-1.89, 5.47, 20.52], [-13.26, 1.09, 21.04], [-1.91, 3.17, 23.1], [-1.85, 5.34, 24.82], [-13.15, 0.87, 25.75], [-3.79, 8.75, 6.92], [-1.9, 7.66, 7.5], [-3.79, 6.57, 9.5], [-3.79, 8.75, 11.5], [-1.89, 7.66, 12.08], [-3.79, 8.75, 13.77], [-1.89, 7.66, 14.33], [-3.79, 6.56, 16.3], [-3.79, 8.75, 18.26], [-1.89, 7.66, 18.82], [-3.79, 8.75, 20.52], [-1.9, 7.65, 21.05], [-3.85, 6.55, 23.15], [-3.73, 8.73, 25.07], [-1.91, 7.38, 25.75], [-8.85, 7.96, 37.62], [-6.51, 7.57, 37.87], [-8.35, 5.6, 37.88], [-9.33, 4.4, 35.9], [-9.79, 6.82, 35.86], [-6.03, -0.75, 35.85], [-8.85, 7.95, 33.87], [-6.44, 7.67, 33.87], [-8.42, 5.5, 33.87], [-9.34, 4.38, 31.89], [-9.78, 6.82, 31.88], [-6.05, -0.82, 31.89], [-8.88, 7.85, 29.87], [-6.51, 7.54, 29.97], [-8.4, 5.41, 29.85], [-9.16, 4.26, 27.91], [-9.98, 6.5, 28.13], [-6.02, -0.89, 27.61], [-2.22, 9.6, 37.62], [-13.14, 5.93, 37.87], [-1.72, 7.25, 37.88], [-2.7, 6.04, 35.9], [-3.16, 8.46, 35.86], [-12.66, -2.39, 35.85], [-2.22, 9.6, 33.87], [-13.07, 6.03, 33.87], [-1.79, 7.14, 33.87], [-2.69, 6.07, 31.87], [-3.13, 8.52, 31.86], [-12.7, -2.4, 31.86], [-2.22, 9.65, 29.82], [-13.08, 6.12, 29.91], [-1.81, 7.23, 29.85], [-2.77, 6.13, 27.94], [-3.32, 8.52, 27.73], [-12.73, -2.11, 28.02], [-9.8, 0.85, 37.62], [-7.46, 0.46, 37.87], [-9.3, -1.51, 37.88], [-12.17, 7.13, 35.9], [-10.74, -0.29, 35.86], [-8.87, 1.98, 35.85], [-9.8, 0.84, 33.87], [-7.39, 0.56, 33.87], [-9.37, -1.61, 33.87], [-12.18, 7.15, 31.91], [-10.72, -0.26, 31.9], [-8.87, 1.97, 31.91], [-9.79, 0.88, 29.91], [-7.41, 0.43, 29.94], [-9.36, -1.54, 29.92], [-10.38, -2.56, 28.01], [-10.76, -0.22, 27.96], [-8.67, 1.98, 28.08], [-3.17, 2.49, 37.62], [-0.83, 2.1, 37.87], [-2.67, 0.13, 37.88], [-5.54, 8.77, 35.9], [-4.11, 1.35, 35.86], [-2.24, 3.62, 35.85], [-3.17, 2.48, 33.87], [-0.76, 2.2, 33.87], [-2.74, 0.03, 33.87], [-5.54, 8.76, 31.89], [-4.07, 1.36, 31.89], [-2.26, 3.62, 31.89], [-3.14, 2.49, 29.88], [-0.78, 2.24, 29.92], [-2.71, 0.06, 29.89], [-5.61, 8.59, 28.12], [-3.95, 1.42, 27.71], [-2.19, 3.79, 28.08], [-12.64, 3.58, 37.62], [-10.3, 3.19, 37.87], [-12.14, 1.23, 37.88], [-13.12, 0.02, 35.9], [-13.58, 2.44, 35.86], [-11.71, 4.72, 35.85], [-12.64, 3.58, 33.87], [-10.23, 3.3, 33.87], [-12.21, 1.12, 33.87], [-13.12, 0.06, 31.91], [-13.55, 2.53, 31.84], [-11.73, 4.72, 31.89], [-12.69, 3.68, 29.86], [-10.28, 3.32, 29.83], [-12.17, 1.29, 29.97], [-13.13, 0.28, 28.11], [-13.69, 2.55, 28.04], [-13.3, 5.23, 27.59], [-6.01, 5.22, 37.62], [-3.67, 4.83, 37.87], [-5.51, 2.87, 37.88], [-6.49, 1.66, 35.9], [-6.95, 4.09, 35.86], [-5.08, 6.36, 35.85], [-6.01, 5.22, 33.87], [-3.6, 4.94, 33.87], [-5.58, 2.76, 33.87], [-6.47, 1.62, 31.91], [-6.94, 4.06, 31.92], [-5.08, 6.33, 31.91], [-5.99, 5.15, 29.92], [-3.61, 4.94, 29.88], [-5.5, 2.74, 29.96], [-6.35, 1.5, 28.12], [-6.9, 3.85, 28.17], [-5.21, 6.15, 27.79]], "relaxed_positions_A": [[-11.37, 2.19, 6.92], [-9.48, 1.09, 7.5], [-11.37, 0.0, 9.5], [-11.37, 2.19, 11.5], [-9.47, 1.09, 12.08], [-11.37, 2.19, 13.77], [-9.47, 1.09, 14.33], [-11.37, 0.0, 16.3], [-11.37, 2.19, 18.26], [-9.47, 1.09, 18.82], [-11.37, 2.19, 20.52], [-9.48, 1.1, 21.06], [-11.41, -0.02, 23.03], [-11.3, 2.12, 25.1], [-9.42, 1.12, 25.36], [-13.26, 5.47, 6.92], [-11.37, 4.37, 7.5], [-13.26, 3.28, 9.5], [-13.27, 5.47, 11.5], [-11.37, 4.38, 12.08], [-13.26, 5.47, 13.77], [-11.37, 4.38, 14.33], [-13.26, 3.28, 16.3], [-13.26, 5.47, 18.26], [-11.37, 4.38, 18.82], [-13.26, 5.47, 20.52], [-11.37, 4.38, 21.05], [-13.2, 3.25, 23.08], [-13.2, 5.23, 25.23], [-11.16, 4.32, 25.64], [-7.58, 2.19, 6.92], [-5.69, 1.09, 7.5], [-7.58, 0.0, 9.5], [-7.58, 2.19, 11.5], [-5.68, 1.09, 12.08], [-7.58, 2.19, 13.77], [-5.68, 1.09, 14.33], [-7.58, 0.0, 16.3], [-7.58, 2.19, 18.26], [-5.68, 1.09, 18.82], [-7.58, 2.19, 20.52], [-5.67, 1.1, 21.08], [-7.55, 0.03, 22.97], [-7.66, 2.3, 24.82], [-5.85, 1.24, 25.66], [-9.47, 5.47, 6.92], [-7.58, 4.37, 7.5], [-9.47, 3.28, 9.5], [-9.48, 5.47, 11.5], [-7.58, 4.38, 12.08], [-9.47, 5.47, 13.77], [-7.58, 4.38, 14.33], [-9.47, 3.28, 16.3], [-9.47, 5.47, 18.26], [-7.58, 4.38, 18.82], [-9.47, 5.47, 20.52], [-7.57, 4.38, 21.08], [-9.52, 3.31, 22.96], [-9.53, 5.61, 24.78], [-7.8, 4.43, 25.62], [-9.47, -1.09, 6.92], [-9.48, 7.66, 7.5], [-11.37, 6.57, 9.5], [-9.48, -1.1, 11.5], [-9.47, 7.66, 12.08], [-9.47, -1.09, 13.77], [-9.47, 7.66, 14.33], [-11.37, 6.56, 16.3], [-9.47, -1.09, 18.26], [-9.47, 7.66, 18.82], [-9.47, -1.09, 20.52], [-9.47, 7.65, 21.07], [-11.44, 6.55, 22.98], [-9.45, -1.02, 24.82], [-9.57, 7.73, 25.39], [-3.79, 2.19, 6.92], [-1.9, 1.09, 7.5], [-3.79, 0.0, 9.5], [-3.79, 2.19, 11.5], [-1.89, 1.09, 12.08], [-3.79, 2.19, 13.77], [-1.89, 1.09, 14.33], [-3.79, 0.0, 16.3], [-3.79, 2.19, 18.26], [-1.89, 1.09, 18.82], [-3.79, 2.19, 20.52], [-1.9, 1.08, 21.09], [-3.8, 0.04, 23.12], [-3.73, 2.2, 25.28], [-1.84, 1.04, 25.55], [-5.68, 5.47, 6.92], [-3.79, 4.37, 7.5], [-5.69, 3.28, 9.5], [-5.69, 5.47, 11.5], [-3.79, 4.38, 12.08], [-5.68, 5.47, 13.77], [-3.79, 4.38, 14.33], [-5.68, 3.28, 16.3], [-5.68, 5.47, 18.26], [-3.79, 4.38, 18.82], [-5.68, 5.47, 20.52], [-3.79, 4.38, 21.09], [-5.64, 3.35, 23.12], [-5.73, 5.53, 25.36], [-3.74, 4.5, 25.68], [-5.68, -1.09, 6.92], [-5.69, 7.66, 7.5], [-7.58, 6.57, 9.5], [-5.69, -1.1, 11.5], [-5.68, 7.66, 12.08], [-5.68, -1.09, 13.77], [-5.68, 7.66, 14.33], [-7.58, 6.56, 16.3], [-5.68, -1.09, 18.26], [-5.68, 7.66, 18.82], [-5.68, -1.09, 20.52], [-5.68, 7.67, 21.09], [-7.51, 6.6, 23.08], [-5.8, -1.02, 25.07], [-5.72, 7.85, 25.7], [-13.26, -1.09, 6.92], [-11.37, -2.19, 7.5], [-0.0, 0.0, 9.5], [-13.27, -1.1, 11.5], [-11.37, -2.19, 12.08], [-13.26, -1.09, 13.77], [-11.37, -2.19, 14.33], [0.0, 0.0, 16.3], [-13.26, -1.09, 18.26], [-11.37, -2.19, 18.82], [-13.26, -1.09, 20.52], [-11.37, -2.19, 21.07], [-15.09, 6.47, 23.09], [-13.18, -1.33, 25.04], [-11.15, -2.35, 25.62], [-1.89, 5.47, 6.92], [-13.27, 1.09, 7.5], [-1.9, 3.28, 9.5], [-1.9, 5.47, 11.5], [-13.26, 1.09, 12.08], [-1.89, 5.47, 13.77], [-13.26, 1.09, 14.33], [-1.89, 3.28, 16.3], [-1.89, 5.47, 18.26], [-13.26, 1.09, 18.82], [-1.89, 5.47, 20.52], [-13.26, 1.09, 21.07], [-1.88, 3.18, 23.05], [-1.83, 5.32, 24.82], [-13.2, 0.86, 25.64], [-3.79, 8.75, 6.92], [-1.9, 7.66, 7.5], [-3.79, 6.57, 9.5], [-3.79, 8.75, 11.5], [-1.89, 7.66, 12.08], [-3.79, 8.75, 13.77], [-1.89, 7.66, 14.33], [-3.79, 6.56, 16.3], [-3.79, 8.75, 18.26], [-1.89, 7.66, 18.82], [-3.79, 8.75, 20.52], [-1.9, 7.65, 21.08], [-3.82, 6.55, 23.08], [-3.7, 8.72, 25.05], [-1.9, 7.38, 25.62], [-8.87, 7.99, 37.5], [-6.53, 7.6, 37.74], [-8.38, 5.64, 37.75], [-9.35, 4.43, 35.77], [-9.82, 6.86, 35.73], [-6.05, -0.72, 35.73], [-8.88, 7.99, 33.74], [-6.47, 7.71, 33.74], [-8.45, 5.53, 33.74], [-9.36, 4.41, 31.78], [-9.79, 6.86, 31.76], [-6.1, -0.81, 31.75], [-8.92, 7.84, 29.73], [-6.55, 7.53, 29.92], [-8.42, 5.45, 29.79], [-9.12, 4.29, 27.87], [-10.09, 6.53, 27.96], [-6.03, -0.91, 27.43], [-2.24, 9.63, 37.5], [-13.17, 5.96, 37.74], [-1.75, 7.28, 37.75], [-2.72, 6.07, 35.77], [-3.19, 8.5, 35.73], [-12.68, -2.36, 35.73], [-2.25, 9.63, 33.74], [-13.1, 6.07, 33.74], [-1.82, 7.17, 33.74], [-2.71, 6.1, 31.73], [-3.13, 8.56, 31.73], [-12.74, -2.4, 31.74], [-2.28, 9.71, 29.74], [-13.16, 6.14, 29.81], [-1.83, 7.3, 29.72], [-2.8, 6.11, 27.86], [-3.39, 8.54, 27.46], [-12.92, -1.98, 27.6], [-9.82, 0.88, 37.5], [-7.48, 0.49, 37.74], [-9.33, -1.47, 37.75], [-12.2, 7.17, 35.77], [-10.76, -0.25, 35.73], [-8.89, 2.02, 35.73], [-9.82, 0.88, 33.74], [-7.41, 0.6, 33.74], [-9.4, -1.58, 33.74], [-12.22, 7.19, 31.79], [-10.71, -0.2, 31.77], [-8.91, 1.98, 31.77], [-9.83, 0.93, 29.74], [-7.45, 0.42, 29.83], [-9.36, -1.48, 29.83], [-10.49, -2.47, 27.97], [-10.81, -0.14, 27.71], [-8.62, 2.0, 27.91], [-3.19, 2.52, 37.5], [-0.85, 2.13, 37.74], [-2.69, 0.17, 37.75], [-5.56, 8.81, 35.77], [-4.13, 1.39, 35.73], [-2.26, 3.66, 35.73], [-3.19, 2.52, 33.74], [-0.78, 2.24, 33.74], [-2.77, 0.06, 33.74], [-5.57, 8.82, 31.76], [-4.09, 1.4, 31.79], [-2.29, 3.65, 31.78], [-3.17, 2.53, 29.8], [-0.8, 2.26, 29.8], [-2.76, 0.1, 29.75], [-5.65, 8.52, 28.03], [-3.92, 1.46, 27.55], [-2.24, 3.78, 27.96], [-12.66, 3.62, 37.5], [-10.32, 3.23, 37.74], [-12.17, 1.26, 37.75], [-13.14, 0.06, 35.77], [-13.61, 2.48, 35.73], [-11.73, 4.75, 35.73], [-12.67, 3.61, 33.74], [-10.26, 3.33, 33.74], [-12.24, 1.16, 33.74], [-13.13, 0.06, 31.78], [-13.54, 2.56, 31.73], [-11.77, 4.75, 31.77], [-12.69, 3.7, 29.74], [-10.29, 3.36, 29.75], [-12.17, 1.36, 29.94], [-13.17, 0.41, 28.06], [-13.71, 2.66, 27.86], [-13.21, 5.24, 27.45], [-6.03, 5.26, 37.5], [-3.69, 4.87, 37.74], [-5.54, 2.9, 37.75], [-6.51, 1.7, 35.77], [-6.97, 4.12, 35.73], [-5.1, 6.39, 35.73], [-6.03, 5.25, 33.74], [-3.62, 4.97, 33.74], [-5.61, 2.8, 33.74], [-6.49, 1.65, 31.79], [-6.95, 4.09, 31.81], [-5.11, 6.37, 31.81], [-6.03, 5.17, 29.84], [-3.64, 4.93, 29.77], [-5.52, 2.77, 29.86], [-6.34, 1.51, 28.03], [-6.85, 3.83, 28.08], [-5.27, 6.1, 27.61]], "largest_force_eV_per_A": 0.072}, "notes_on_the_results": {"warnings": ["The interface has rearranged, moving an atom of H in LaH₂ by 1.6 Å. The work includes that, and another search could end elsewhere."]}, "run_times": ["structure search with the learned potential PET-MAD and D3 (273 atoms): 383 s on 16 vCPUs (AMD EPYC).", "r²SCAN+rVV10 potentials and edges of a bulk crystal in our DFT code (5 atoms): 5 s on 16 vCPUs (AMD EPYC).", "HSE06 band edges of a bulk crystal in our DFT code (5 atoms): 34 s on 16 vCPUs (AMD EPYC).", "r²SCAN+rVV10 relaxation of a slab in our DFT code, 3 runs (108 to 273 atoms): 81 to 1,677 s each on 16 vCPUs (Intel Xeon).", "r²SCAN+rVV10 single point of a slab in our DFT code (273 atoms): 781 s on 60 vCPUs (AMD EPYC).", "r²SCAN+rVV10 single point of a slab in our DFT code, 2 runs (108 to 165 atoms): 120 to 151 s each on 16 vCPUs (AMD EPYC)."]}